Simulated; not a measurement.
{"title": "H dissolved in MoP, between its sites and at its vacancies", "series": ["H in conducting borides, oxides and phosphides, at vacancies", "H in conducting borides, oxides and phosphides, between the sites", "Light impurities in MoP, at Mo vacancies", "Light impurities in MoP, at P vacancies", "Light impurities in MoP, between the sites"], "method": "Plane-wave PAW DFT in VASP 6.6.1, in a neutral periodic cell of the ideal crystal, of fixed size, with no spin–orbit coupling. The supercells have no spin, though PBEsol tested the guest's main structures for a moment. The learned potentials PET-OMat-S 1.0 and PET-MAD-S 1.6 proposed structures and shaped the optimiser's steps, and give none of the values. r²SCAN relaxed them with quicker settings: a coarse 2×2×2 k-mesh, a smearing of 0.2 eV, a cutoff of 400 eV, and softer PAW datasets, some with fewer semicore shells. Those also gave the guest's force constants, by central differences with the host held still. Its final energies are single points at 500 eV, with the recommended or harder datasets, on a 5×5×5 mesh in the coarse mesh's density (Harris's energy), extrapolated from a smearing of 0.1 eV to none. For those each structure was given any symmetry that it had within 0.1 Å, and stretched to those datasets' lattice, which was relaxed at 800 eV. r²SCAN+rVV10, PBEsol and RPBE gave single points at those structures on the coarse mesh, stretched to each one's own lattice (for r²SCAN+rVV10 only to first order, by the pressure), and take r²SCAN's correction for the mesh and its force constants. Each relaxed its own gases and elements.", "search": "Each potential relaxed the guest from starts all over the crystal and within 2.8 Å of each vacancy, and shook the lowest forms. Forms with a neighbour of another element in the vacancy, and the guest at that neighbour's site, were also sought. r²SCAN screened the unlike low ones by single points, and relaxed the likeliest. A lower form can be missed, and the guest meets no other defect or guest. Twenty random cases were searched again, harder and from another seed but with the same potentials. They gave no lower interstitial, and one trap that was 0.04 eV lower. ", "definitions": "A solution energy is that of putting one guest atom in the crystal, in the lowest form found, and is positive where that costs energy. It's static unless it has the zero-point energies, of the guest and the gas alone. At a vacancy the guest may take the empty site or lie beside it, and the removed atom joins its own pure element (body-centred cubic Mo; black P), so those energies are lower in a crystal that is poor in that element, and the sites are not for one equilibrium. A binding energy is that gained when an interstitial guest meets a vacancy that is already there. A solubility is the guests per host atom in equilibrium with 1 bar of each named gas, for an ideal gas and guests that don't meet. Above about −2 it only says how far the guest's activity must fall for the solution to be dilute, and any compound that the guest forms with the host would cap it. Values at a temperature count the guest's own harmonic vibrations and its equivalent places, but not the host's vibrations, expansion, melting or changes of phase, which can be worth a decade or two. A relaxation volume is the defect's swelling of the crystal at a fixed shape: the rise in the cell's pressure times its volume, over the bulk modulus for an even scaling of the perfect crystal. A free crystal's can differ much where the crystal is anisotropic or its atoms shift under pressure, and a small one even in sign. The strain energy is roughly what the even swelling would release, and hasn't been taken off.", "known_errors": "We found no sound measurement for this sort of guest and host, so these values are unchecked. In tests, a still finer mesh moved solution and binding energies by up to 0.07 eV (6%) in eight cases, harder datasets at 600 eV by up to 0.04 eV (1%) in six, and a self-consistent density moved five solution energies by up to 0.03 eV (1%). Seventeen metals' vacancies were within 3% of a second program's. The fine mesh's own correction can be 0.6 eV (20 to 60%), so the other methods, which borrow it, aren't wholly independent. The cell's size wasn't tested. Relaxation volumes come from the coarse mesh, and were up to 12% off for five interstitials, and probably about 20% for copper's vacancy, though one doubtful test gave 50%.", "host": {"name": "MoP", "structure": "WC type", "space_group": "P-6m2 (187)", "r²SCAN lattice constants, Å": [3.237, 3.237, 3.184], "r²SCAN bulk modulus, under a uniform stretch with no relaxation, GPa": 233, "supercell": "128 sites, about 13 Å or more from their images", "formation energy, eV per atom": {"r²SCAN": -0.7, "r²SCAN+rVV10": -0.72, "PBEsol": -0.76, "RPBE": -0.63}, "r²SCAN mean Bader charges, e": {"Mo": 0.76, "P": -0.76}}, "forms": {"as an interstitial": {"solution energy, eV": {"from H₂ gas": {"static": {"r²SCAN": 0.5, "r²SCAN+rVV10": 0.47, "PBEsol": 0.39, "RPBE": 0.67}, "with zero-point energies": {"r²SCAN": 0.57, "r²SCAN+rVV10": 0.54, "PBEsol": 0.46, "RPBE": 0.75}}}, "agreement": "r²SCAN, r²SCAN+rVV10, PBEsol and RPBE put the static solution energy from H₂ gas from 0.39 to 0.67 eV, a spread of 56% of r²SCAN's value.", "log₁₀ of the solubility in this form": {"under H₂": {"100 °C": {"r²SCAN": -10.8, "r²SCAN+rVV10": -10.4, "PBEsol": -9.3, "RPBE": -13.2}, "400 °C": {"r²SCAN": -7.7, "r²SCAN+rVV10": -7.4, "PBEsol": -6.9, "RPBE": -9.0}, "800 °C": {"r²SCAN": -6.2, "r²SCAN+rVV10": -6.1, "PBEsol": -5.7, "RPBE": -7.0}}}, "r²SCAN's lowest form": {"form": "The guest lies 1.87 Å from the nearest site, which is one of Mo.", "guest's nearest atoms' distances, Å": {"Mo": [1.88, 1.88, 1.88]}, "guest's Bader charge, e": -0.34, "guest's Bader volume, Å³": 3.6, "quanta of the guest's vibrations, meV": [76, 170, 170], "relaxation volume, Å³": 2.4, "strain energy of the fixed cell, eV": 0.0, "atoms around the guest (x y z from it, Å)": "Mo 0.00 1.88 0.00; Mo 1.63 -0.94 0.00; Mo -1.63 -0.94 0.00; P 0.00 -1.90 1.62; P 0.00 -1.90 -1.62; P 1.65 0.95 1.62; P 1.65 0.95 -1.62; P -1.65 0.95 1.62; P -1.65 0.95 -1.62"}}, "at the Mo vacancy": {"lone vacancy's formation energy, eV": {"r²SCAN": 2.3, "r²SCAN+rVV10": 2.41, "PBEsol": 2.4, "RPBE": 2.09}, "solution energy, with the making of the vacancy, eV": {"from H₂ gas": {"static": {"r²SCAN": 2.31, "r²SCAN+rVV10": 2.38, "PBEsol": 2.29, "RPBE": 2.28}, "with zero-point energies": {"r²SCAN": 2.36, "r²SCAN+rVV10": 2.43, "PBEsol": 2.35, "RPBE": 2.33}}}, "binding energy, eV": {"static": {"r²SCAN": 0.5, "r²SCAN+rVV10": 0.5, "PBEsol": 0.5, "RPBE": 0.49}, "with zero-point energies": {"r²SCAN": 0.52, "r²SCAN+rVV10": 0.52, "PBEsol": 0.52, "RPBE": 0.51}}, "agreement": "r²SCAN, r²SCAN+rVV10, PBEsol and RPBE put the static binding energy from 0.49 to 0.50 eV, a spread of 2% of r²SCAN's value.", "log₁₀ of the vacancies per host atom that would trap half of the guests": {"100 °C": {"r²SCAN": -7.7, "r²SCAN+rVV10": -7.8, "PBEsol": -7.8, "RPBE": -7.6}, "400 °C": {"r²SCAN": -4.6, "r²SCAN+rVV10": -4.7, "PBEsol": -4.6, "RPBE": -4.6}, "800 °C": {"r²SCAN": -3.2, "r²SCAN+rVV10": -3.2, "PBEsol": -3.2, "RPBE": -3.2}}, "in r²SCAN": {"form": "The guest lies 1.8 Å from the nearest site, which is one of Mo. Site with no atom of its own within 0.7 Å: Mo (1.8 Å from the guest).", "guest's nearest atoms' distances, Å": {"Mo": [1.87, 1.87]}, "guest's Bader charge, e": -0.26, "guest's Bader volume, Å³": 4.4, "quanta of the guest's vibrations, meV": [87, 145, 145], "relaxation volume, Å³": -1.0, "strain energy of the fixed cell, eV": 0.0, "atoms around the guest (x y z from it, Å)": "Mo -1.65 -0.89 0.00; Mo -0.05 1.87 0.00; P 1.59 0.94 1.62; P 1.59 0.94 -1.62; P -0.02 -1.84 1.62; P -0.02 -1.84 -1.62; P -1.70 0.98 1.61; P -1.70 0.98 -1.61"}}, "at the P vacancy": {"lone vacancy's formation energy, eV": {"r²SCAN": 3.19, "r²SCAN+rVV10": 3.32, "PBEsol": 3.19, "RPBE": 2.77}, "solution energy, with the making of the vacancy, eV": {"from H₂ gas": {"static": {"r²SCAN": 2.9, "r²SCAN+rVV10": 2.96, "PBEsol": 2.72, "RPBE": 2.67}, "with zero-point energies": {"r²SCAN": 2.89, "r²SCAN+rVV10": 2.95, "PBEsol": 2.72, "RPBE": 2.67}}}, "binding energy, eV": {"static": {"r²SCAN": 0.79, "r²SCAN+rVV10": 0.82, "PBEsol": 0.85, "RPBE": 0.77}, "with zero-point energies": {"r²SCAN": 0.87, "r²SCAN+rVV10": 0.9, "PBEsol": 0.93, "RPBE": 0.85}}, "agreement": "r²SCAN, r²SCAN+rVV10, PBEsol and RPBE put the static binding energy from 0.77 to 0.85 eV, a spread of 10% of r²SCAN's value.", "log₁₀ of the vacancies per host atom that would trap half of the guests": {"100 °C": {"r²SCAN": -12.4, "r²SCAN+rVV10": -12.8, "PBEsol": -13.3, "RPBE": -12.2}, "400 °C": {"r²SCAN": -7.3, "r²SCAN+rVV10": -7.5, "PBEsol": -7.8, "RPBE": -7.2}, "800 °C": {"r²SCAN": -5.0, "r²SCAN+rVV10": -5.1, "PBEsol": -5.3, "RPBE": -4.9}}, "in r²SCAN": {"form": "The guest is on a site of P, 0.69 Å from its centre.", "guest's nearest atoms' distances, Å": {"Mo": [2.04, 2.04, 2.04], "P": [2.51]}, "guest's Bader charge, e": -0.38, "guest's Bader volume, Å³": 5.5, "quanta of the guest's vibrations, meV": [71, 71, 110], "relaxation volume, Å³": -5.3, "strain energy of the fixed cell, eV": 0.01, "atoms around the guest (x y z from it, Å)": "Mo 0.00 -1.82 -0.92; Mo -1.58 0.91 -0.92; Mo 1.58 0.91 -0.92; P 0.00 0.00 -2.51; Mo 0.00 -1.87 2.31; Mo -1.62 0.93 2.31; Mo 1.62 0.93 2.31; P 3.18 0.01 0.69; P -3.18 0.01 0.69; P -1.60 2.75 0.69; P 1.60 2.75 0.69; P 1.58 -2.76 0.69; P -1.58 -2.76 0.69"}}}, "run_times": ["a perfect crystal, relaxed in r²SCAN in VASP, 4 runs (1 to 4 atoms): 63 to 2,263 s each on 32 vCPUs (AMD EPYC, Intel Xeon).", "a perfect crystal, relaxed in PBEsol in VASP, 3 runs (1 to 4 atoms): 40 to 911 s each on 32 vCPUs (AMD EPYC).", "a perfect crystal, relaxed in RPBE in VASP, 3 runs (1 to 4 atoms): 49 to 3,740 s each on 32 vCPUs (AMD EPYC, Intel Xeon).", "a perfect crystal, relaxed in r²SCAN+rVV10 in VASP, 3 runs (1 to 4 atoms): 50 to 1,752 s each on 32 vCPUs (AMD EPYC).", "a reference gas, relaxed in r²SCAN in VASP, with its vibrations (2 atoms): 197 s on 16 vCPUs (AMD EPYC).", "a reference gas, relaxed in PBEsol in VASP, with its vibrations (2 atoms): 195 s on 16 vCPUs (AMD EPYC).", "a reference gas, relaxed in RPBE in VASP, with its vibrations (2 atoms): 90 s on 16 vCPUs (AMD EPYC).", "a reference gas, relaxed in r²SCAN+rVV10 in VASP, with its vibrations (2 atoms): 550 s on 16 vCPUs (AMD EPYC).", "single points in r²SCAN and r²SCAN+rVV10 in VASP, with Bader charges by critic2, and r²SCAN's levels on the fine mesh, 8 runs (127 to 129 atoms): 2,924 to 9,032 s each on 32 vCPUs (AMD EPYC, Intel Xeon).", "a PBEsol single point in VASP, on the coarse mesh, 8 runs (127 to 129 atoms): 541 to 1,150 s each on 16 vCPUs (AMD EPYC, Intel Xeon).", "a RPBE single point in VASP, on the coarse mesh, 8 runs (127 to 129 atoms): 1,050 to 1,669 s each on 16 vCPUs (AMD EPYC, Intel Xeon).", "a search for forms and paths with the learned potential PET-OMat-S 1.0, which only proposes structures (129 atoms): 653 s on 8 vCPUs (Intel Xeon).", "a search for forms and paths with the learned potential PET-MAD-S 1.6, which only proposes structures (129 atoms): 879 s on 8 vCPUs (Intel Xeon).", "the choice of the next runs, with any further paths from the learned potential PET-OMat-S 1.0, 4 runs: 1 to 3 s each on 4 vCPUs (AMD EPYC, Intel Xeon).", "a r²SCAN single point in VASP, to screen a proposed structure, 18 runs (127 to 129 atoms): 525 to 1,439 s each on 16 vCPUs (AMD EPYC, Intel Xeon).", "a r²SCAN relaxation in VASP, with the guest's force constants, 4 runs (128 to 129 atoms): 1,765 to 3,202 s each on 32 vCPUs (AMD EPYC, Intel Xeon).", "a r²SCAN search for a saddle in VASP, with the guest's force constants and a descent to its ends, 2 runs (129 atoms): 2,554 to 4,138 s each on 32 vCPUs (AMD EPYC).", "PBEsol single points in VASP, with and without spin, 4 runs (128 to 129 atoms): 1,626 to 2,712 s each on 16 vCPUs (AMD EPYC, Intel Xeon).", "a search for single sites' forms with the learned potential PET-MAD-S 1.6, which only proposes structures, 2 runs (127 atoms): 249 to 324 s each on 4 vCPUs (Intel Xeon).", "a search for single sites' forms with the learned potential PET-OMat-S 1.0, which only proposes structures, 2 runs (127 atoms): 168 to 253 s each on 4 vCPUs (Intel Xeon).", "a r²SCAN relaxation in VASP, 2 runs (127 atoms): 1,623 to 1,625 s each on 32 vCPUs (AMD EPYC).", "a search for the guest's forms at a vacancy with the learned potential PET-OMat-S 1.0, which only proposes structures, 4 runs (128 atoms): 96 to 158 s each on 8 vCPUs (AMD EPYC, Intel Xeon).", "a search for the guest's forms at a vacancy with the learned potential PET-MAD-S 1.6, which only proposes structures, 2 runs (128 atoms): 165 to 213 s each on 8 vCPUs (AMD EPYC, Intel Xeon)."]}